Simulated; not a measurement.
{"material": "I-42d AgGaSe₂(101) on F-43m AlSb(110)", "family": "junctions of semiconductors and insulators", "design": {"substrate": "AlSb", "film": "AgGaSe2", "fit": 1}, "method": "One abrupt interface between two stoichiometric slabs in vacuum, at 0 K, with the film strained to the substrate. Indices are on the axes of each space group's standard setting. Each crystal was relaxed beforehand in r²SCAN+rVV10 in VASP. The learned potential PET-MAD ranked its faces and endings, and with D3 chose the arrangement, and but for magnetic metals and some other magnets set the film's thinning and inner displacements and each slab's far face, which DFT holds as they are. r²SCAN+rVV10 in our DFT code (PAW, 480 eV, dipole correction) relaxed up to 6 Å on each side of the interface, and the same atoms of each slab alone, for up to three pairs of endings. The values are those of the pair with the highest work of separation less the cost of its two cuts, which is the potential's less what the bare slabs gain in DFT. Band edges are those of the unstrained bulk crystals in HSE06, plus any spin–orbit shift from r²SCAN in VASP, lined up by the atoms' potentials in each slab's middle, and followed to the interface along any field there.", "check_against_measurements": {"summary": "The valence offsets were compared with published measurements on 103 pairs, whatever face was measured, and the conduction offsets on 40, many of them derived from measured gaps. They were 0.91 and 0.93 eV off (root mean square). Half of the valence offsets were within 0.38 eV, but 19 missed by over 1 eV, and the worst by 3.9 eV. Sorted afterwards, those with a face that is said to be made neutral by a partly filled plane, or with a warning of a field, did no better than predicting no change, and those with a gap of over 6 eV were about 1.2 eV off. The work and the dipole are unchecked. About a fifth of the library was added after this comparison: most of its magnets, ordered alloys and semimetals, every crystal of over 24 atoms, and those with Pr, Nd or a noble gas.", "properties": {"valence offset": {"bar": "missed, with a mean error in a change of 0.92 eV, against a bar of 0.35 and 1.76 for predicting no change", "least_change_taken_as_resolved": "0.95 eV"}, "conduction offset": {"bar": "missed, with a mean error in a change of 0.70 eV, against a bar of 0.35 and 1.42 for predicting no change", "least_change_taken_as_resolved": "0.95 eV"}}}, "known_limit": "Our DFT code often warns that a k-mesh, which is shifted off Γ, lacks the crystal's symmetry. For 107 bulk crystals with that warning, the HSE06 gaps were within 0.1 eV of VASP's. Its effect on the slabs is untested.", "warnings": ["Nothing tests how far the two crystals would react in time, or whether this interface could be grown. Other faces, endings or oxygen contents can give very different values."], "substrate": {"formula": "AlSb", "space_group": "F-43m", "lattice_lengths_A": [6.165, 6.165, 6.165], "face": "(110)", "cells_in_the_ending": 1, "outer_planes_before_relaxing": "AlSb, AlSb at 2.2 Å", "on_the_relaxed_bare_face": "each element's outermost atom lies at a depth of 0.0 Å for Sb and 0.8 Å for Al", "hse06_gap_eV": 1.55, "r2scan_rvv10_gap_without_spin_orbit_coupling_eV": 1.45, "spin_orbit_coupling_included": true, "bare_ionisation_energy_eV": 5.07, "bare_electron_affinity_eV": 3.51}, "film": {"formula": "AgGaSe2", "space_group": "I-42d", "lattice_lengths_A": [5.982, 5.982, 10.955], "face": "(101)", "cells_in_the_ending": 1, "outer_planes_before_relaxing": "Ag, Se at 0.7 Å, Ag at 1.3 Å, Se at 2.1 Å", "on_the_relaxed_bare_face": "each element's outermost atom lies at a depth of 0.0 Å for Se, 0.6 Å for Ag and 2.2 Å for Ga", "note": "The lattice lengths are the unstrained crystal's, and the bare levels the strained film's.", "hse06_gap_eV": 1.39, "r2scan_rvv10_gap_without_spin_orbit_coupling_eV": 0.83, "spin_orbit_coupling_included": true, "bare_ionisation_energy_eV": 5.74, "bare_electron_affinity_eV": 4.35}, "fit": "3 cells of AgGaSe₂(101) on 4 of AlSb(110), with [1-3-1] along [1-1-1], in 107.5 Å² and 208 atoms; the film is strained by −1.2% and −2.8% in the plane and +2.3% along its normal", "values": {"valence_offset_eV": -0.54, "conduction_offset_eV": -0.7, "work_of_separation_J_per_m2": 0.84, "shortest_distance_across_A": 2.42, "interface_dipole_eV": 0.14, "alignment": "staggered (type II), with the lower conduction edge in AgGaSe₂ and the higher valence edge in AlSb"}, "standard_errors": {}, "definitions": {"valence_offset_eV": "The film's valence edge less the substrate's.", "conduction_offset_eV": "The film's conduction edge less the substrate's.", "work_of_separation_J_per_m2": "The energy to part the interface into two relaxed slabs, with the film still strained.", "shortest_distance_across_A": "The shortest distance between an atom of the substrate and one of the film.", "interface_dipole_eV": "How far joining raises the film's levels against the substrate's, from where a common vacuum level puts them."}, "search": ["the learned potential PET-MAD, with D3's dispersion, relaxed 32 placings of 2 pairs of endings, and has a work of separation of 0.83 J/m² for this one", "AlSb ends, before relaxing and in one cell of its face, in AlSb, AlSb at 2.2 Å", "AgGaSe₂ ends, before relaxing and in one cell of its face, in Ag, Se at 0.7 Å, Ag at 1.3 Å, Se at 2.1 Å"], "other_endings": ["in the same DFT with AgGaSe₂ ending in Se, Ga at 0.5 Å, Se at 1.2 Å, Ga at 1.8 Å, which ranks 0.11 J/m² behind: valence offset −0.59 eV, conduction offset −0.76 eV, dipole +0.28 eV and work of separation 0.72 J/m², with a bare ionisation energy of 5.94 eV for AgGaSe₂ and Se–Al nearest across (its joined cell's furthest atom, of Ag, moved 0.64 Å)"], "bonding": "shortest distance across 2.42 Å (Se–Al, the film's atom first); contacts within 1.17 times their covalent radii and 0.7 Å of both atoms' shortest: Se–Al 2.8 per nm² at 2.42–2.50 Å, Ag–Sb 6.5 per nm² at 2.62–2.91 Å, Ag–Al 2.8 per nm² at 2.88–3.10 Å", "structure": {"cell_A": [[8.719, 6.165, 0.0], [-8.719, 6.165, 0.0], [0.0, 0.0, 64.0]], "symbols": "Al Sb Al Sb Al Sb Al Sb Al Sb Al Sb Al Sb Al Sb Al Sb Al Sb Al Sb Al Sb Al Sb Al Sb Al Sb Al Sb Al Sb Al Sb Al Sb Al Sb Al Sb Al Sb Al Sb Al Sb Al Sb Al Sb Al Sb Al Sb Al Sb Al Sb Al Sb Al Sb Al Sb Al Sb Al Sb Al Sb Al Sb Al Sb Al Sb Al Sb Al Sb Al Sb Al Sb Al Sb Se Ga Se Ga Se Ag Se Ag Se Ga Se Ga Se Ag Se Ag Se Ga Se Ga Se Ag Se Ag Se Ga Se Ga Se Ag Se Ag Se Ga Se Ga Se Ag Se Ag Se Ga Se Ga Se Ag Se Ag Se Ga Se Ga Se Ag Se Ag Se Ga Se Ga Se Ag Se Ag Se Ga Se Ga Se Ag Se Ag Se Ga Se Ga Se Ag Se Ag Se Ga Se Ga Se Ag Se Ag Se Ga Se Ga Se Ag Se Ag Se Ga Se Ga Se Ag Se Ag Se Ga Se Ga Se Ag Se Ag Se Ga Se Ga Se Ag Se Ag", "substrate_atoms": 88, "positions_from_the_learned_potential_A": [[-4.37, 6.65, 8.14], [-2.18, 7.9, 7.33], [-2.18, 9.22, 9.65], [4.36, 4.61, 9.79], [-4.36, 6.19, 11.95], [-2.18, 7.74, 11.91], [-2.18, 9.25, 14.11], [4.36, 4.62, 14.11], [-4.36, 6.17, 16.29], [-2.18, 7.71, 16.29], [-2.18, 9.25, 18.47], [4.36, 4.62, 18.47], [-4.36, 6.17, 20.65], [-2.18, 7.71, 20.65], [-2.18, 9.25, 22.83], [4.36, 4.62, 22.83], [-4.38, 6.15, 25.03], [-2.2, 7.72, 25.01], [-2.24, 9.18, 27.25], [4.4, 4.65, 27.2], [-4.58, 6.21, 29.36], [-2.29, 7.59, 29.38], [-0.01, 0.49, 8.14], [2.18, 1.73, 7.33], [2.18, 3.06, 9.65], [0.0, 4.61, 9.79], [-0.0, 0.02, 11.95], [2.18, 1.57, 11.91], [2.18, 3.08, 14.11], [0.0, 4.62, 14.11], [-0.0, 0.0, 16.29], [-6.54, 7.71, 16.29], [2.18, 3.08, 18.47], [-0.0, 4.62, 18.47], [-0.0, 0.0, 20.65], [2.18, 1.54, 20.65], [2.18, 3.08, 22.83], [0.0, 4.62, 22.83], [0.0, 12.27, 25.05], [-6.56, 7.69, 24.99], [2.14, 3.25, 27.01], [-0.05, 4.71, 27.17], [0.16, 0.36, 28.78], [2.23, 1.9, 29.24], [-0.01, 6.65, 8.14], [2.18, 7.9, 7.33], [2.18, 9.22, 9.65], [0.0, 10.77, 9.79], [-0.0, 6.19, 11.95], [2.18, 7.74, 11.91], [2.18, 9.25, 14.11], [-0.0, 10.79, 14.11], [-0.0, 6.17, 16.29], [2.18, 7.71, 16.29], [2.18, 9.25, 18.47], [-0.0, 10.79, 18.47], [-0.0, 6.17, 20.65], [2.18, 7.71, 20.65], [2.18, 9.25, 22.83], [-0.0, 10.79, 22.83], [-0.02, 6.2, 24.98], [2.21, 7.67, 24.97], [2.25, 9.11, 27.19], [0.04, 10.6, 27.2], [0.03, 6.2, 29.39], [2.29, 7.55, 29.34], [4.35, 6.65, 8.14], [-2.18, 1.73, 7.33], [-2.18, 3.06, 9.65], [-4.36, 4.61, 9.79], [4.36, 6.19, 11.95], [-2.18, 1.57, 11.91], [-2.18, 3.08, 14.11], [-4.36, 4.62, 14.11], [4.36, 6.17, 16.29], [6.54, 7.71, 16.29], [-2.18, 3.08, 18.47], [-4.36, 4.62, 18.47], [4.36, 6.17, 20.65], [-2.18, 1.54, 20.65], [-2.18, 3.08, 22.83], [-4.36, 4.62, 22.83], [4.41, 6.17, 25.0], [-2.14, 1.54, 24.98], [-2.19, 3.16, 27.08], [-4.42, 4.6, 27.22], [4.63, 6.17, 29.39], [-2.06, 1.61, 29.19], [-0.55, 3.47, 56.67], [-1.56, 1.69, 55.58], [2.39, 5.77, 55.85], [1.01, 4.02, 54.96], [5.23, 8.23, 54.3], [-2.14, 6.18, 53.62], [-0.25, 4.47, 52.92], [-1.92, 2.56, 52.26], [2.46, 6.73, 51.38], [0.99, 4.9, 50.91], [-3.52, 3.01, 50.21], [-1.92, 7.29, 49.53], [-0.45, 5.46, 49.06], [-1.95, 3.51, 48.17], [-0.28, 1.59, 47.53], [0.94, 5.85, 46.88], [-3.36, 3.9, 46.0], [0.99, 2.07, 45.53], [-0.61, 6.35, 44.84], [-1.92, 4.46, 44.15], [-0.45, 2.63, 43.69], [0.96, 6.84, 42.8], [2.62, 4.92, 42.16], [0.94, 3.02, 41.51], [-0.45, 7.23, 40.63], [-1.92, 5.4, 40.16], [-0.61, 3.51, 39.46], [-1.92, 1.62, 38.78], [2.46, 5.96, 38.31], [0.96, 4.01, 37.43], [5.53, 8.26, 36.78], [-1.81, 6.23, 36.24], [-0.43, 4.28, 35.25], [-1.93, 2.47, 34.76], [2.29, 6.81, 34.16], [1.11, 4.83, 33.48], [-3.51, 2.95, 33.04], [3.49, 7.37, 31.89], [-0.33, 5.34, 31.62], [-1.58, 3.15, 31.27], [-3.45, 9.63, 56.67], [-4.46, 7.86, 55.58], [-0.51, 11.93, 55.85], [-1.9, 10.19, 54.96], [2.33, 2.06, 54.3], [3.68, 6.18, 53.62], [5.56, 4.47, 52.92], [-4.83, 8.73, 52.26], [-0.45, 0.56, 51.38], [6.8, 4.9, 50.91], [2.3, 3.01, 50.21], [3.89, 7.29, 49.53], [5.36, 5.46, 49.06], [3.86, 3.51, 48.17], [-3.19, 7.76, 47.53], [6.76, 5.85, 46.88], [2.46, 3.9, 46.0], [-1.92, 8.23, 45.53], [5.2, 6.35, 44.84], [3.89, 4.46, 44.15], [-3.36, 8.79, 43.69], [6.77, 6.84, 42.8], [-0.28, 11.09, 42.16], [-1.96, 9.18, 41.51], [5.36, 7.23, 40.63], [3.89, 5.4, 40.16], [-3.52, 9.68, 39.46], [-4.83, 7.79, 38.78], [8.27, 5.96, 38.31], [-1.95, 10.17, 37.43], [2.62, 2.09, 36.78], [3.91, 6.29, 36.16], [5.42, 4.36, 35.23], [-4.79, 8.68, 34.83], [-0.6, 0.68, 33.79], [6.72, 4.95, 33.27], [2.41, 2.87, 33.02], [0.66, 1.22, 31.47], [4.99, 5.12, 31.55], [-4.31, 8.75, 31.07], [2.36, 9.63, 56.67], [1.35, 7.86, 55.58], [-3.42, 5.77, 55.85], [-4.81, 4.02, 54.96], [-0.58, 8.23, 54.3], [-7.95, 6.18, 53.62], [-6.06, 4.47, 52.92], [0.99, 8.73, 52.26], [-3.36, 6.73, 51.38], [-4.82, 4.9, 50.91], [-0.61, 9.18, 50.21], [0.98, 1.12, 49.53], [-6.26, 5.46, 49.06], [0.96, 9.67, 48.17], [2.62, 7.76, 47.53], [-4.87, 5.85, 46.88], [-0.45, 10.06, 46.0], [3.89, 8.23, 45.53], [-6.42, 6.35, 44.84], [0.98, 10.62, 44.15], [2.46, 8.79, 43.69], [-4.85, 6.84, 42.8], [-3.19, 4.92, 42.16], [3.85, 9.18, 41.51], [-6.26, 7.23, 40.63], [0.99, 11.56, 40.16], [2.3, 9.68, 39.46], [0.98, 7.79, 38.78], [-3.36, 5.96, 38.31], [-4.85, 4.01, 37.43], [-0.28, 8.26, 36.78], [-7.9, 6.42, 36.03], [2.4, 10.6, 35.29], [0.96, 8.74, 34.78], [-3.43, 6.79, 34.23], [-4.77, 4.93, 33.51], [-0.4, 9.33, 32.85], [-2.05, 7.39, 32.13], [-5.8, 5.47, 31.41], [1.61, 9.42, 31.14]], "relaxed_positions_A": [[-4.37, 6.65, 8.14], [-2.18, 7.9, 7.33], [-2.18, 9.22, 9.65], [4.36, 4.61, 9.79], [-4.36, 6.19, 11.95], [-2.18, 7.74, 11.91], [-2.18, 9.25, 14.11], [4.36, 4.62, 14.11], [-4.36, 6.17, 16.29], [-2.18, 7.71, 16.29], [-2.18, 9.25, 18.47], [4.36, 4.62, 18.47], [-4.36, 6.17, 20.65], [-2.18, 7.71, 20.65], [-2.18, 9.25, 22.83], [4.36, 4.62, 22.83], [-4.37, 6.14, 25.04], [-2.2, 7.71, 25.01], [-2.24, 9.17, 27.25], [4.4, 4.63, 27.19], [-4.56, 6.2, 29.35], [-2.29, 7.58, 29.39], [-0.01, 0.49, 8.14], [2.18, 1.73, 7.33], [2.18, 3.06, 9.65], [0.0, 4.61, 9.79], [-0.0, 0.02, 11.95], [2.18, 1.57, 11.91], [2.18, 3.08, 14.11], [0.0, 4.62, 14.11], [0.0, 0.0, 16.29], [-6.54, 7.71, 16.29], [2.18, 3.08, 18.47], [0.0, 4.62, 18.47], [0.0, 0.0, 20.65], [2.18, 1.54, 20.65], [2.18, 3.08, 22.83], [0.0, 4.62, 22.83], [0.0, 12.27, 25.05], [-6.55, 7.68, 24.97], [2.14, 3.22, 27.0], [-0.03, 4.7, 27.16], [0.17, 0.35, 28.84], [2.24, 1.9, 29.26], [-0.01, 6.65, 8.14], [2.18, 7.9, 7.33], [2.18, 9.22, 9.65], [0.0, 10.77, 9.79], [-0.0, 6.19, 11.95], [2.18, 7.74, 11.91], [2.18, 9.25, 14.11], [0.0, 10.79, 14.11], [0.0, 6.17, 16.29], [2.18, 7.71, 16.29], [2.18, 9.25, 18.47], [0.0, 10.79, 18.47], [0.0, 6.17, 20.65], [2.18, 7.71, 20.65], [2.18, 9.25, 22.83], [0.0, 10.79, 22.83], [-0.02, 6.2, 24.98], [2.2, 7.67, 24.97], [2.25, 9.11, 27.2], [0.04, 10.62, 27.22], [0.01, 6.17, 29.4], [2.28, 7.53, 29.36], [4.35, 6.65, 8.14], [-2.18, 1.73, 7.33], [-2.18, 3.06, 9.65], [-4.36, 4.61, 9.79], [4.36, 6.19, 11.95], [-2.18, 1.57, 11.91], [-2.18, 3.08, 14.11], [-4.36, 4.62, 14.11], [4.36, 6.17, 16.29], [6.54, 7.71, 16.29], [-2.18, 3.08, 18.47], [-4.36, 4.62, 18.47], [4.36, 6.17, 20.65], [-2.18, 1.54, 20.65], [-2.18, 3.08, 22.83], [-4.36, 4.62, 22.83], [4.39, 6.16, 25.0], [-2.15, 1.53, 24.98], [-2.17, 3.14, 27.08], [-4.41, 4.59, 27.22], [4.62, 6.16, 29.38], [-2.06, 1.61, 29.21], [-0.54, 3.46, 56.69], [-1.55, 1.69, 55.6], [2.4, 5.76, 55.87], [1.01, 4.02, 54.97], [5.24, 8.23, 54.32], [-2.13, 6.18, 53.63], [-0.24, 4.47, 52.93], [-1.91, 2.56, 52.28], [2.46, 6.73, 51.39], [1.0, 4.89, 50.92], [-3.51, 3.01, 50.22], [-1.92, 7.28, 49.54], [-0.44, 5.46, 49.07], [-1.94, 3.51, 48.19], [-0.28, 1.59, 47.54], [0.95, 5.85, 46.9], [-3.35, 3.89, 46.02], [1.0, 2.06, 45.55], [-0.6, 6.34, 44.85], [-1.92, 4.45, 44.17], [-0.44, 2.63, 43.7], [0.97, 6.84, 42.82], [2.63, 4.92, 42.17], [0.95, 3.01, 41.52], [-0.44, 7.23, 40.65], [-1.91, 5.4, 40.18], [-0.6, 3.51, 39.48], [-1.92, 1.62, 38.8], [2.46, 5.96, 38.33], [0.97, 4.01, 37.44], [5.54, 8.25, 36.8], [-1.83, 6.24, 36.24], [-0.43, 4.3, 35.27], [-1.92, 2.49, 34.78], [2.28, 6.84, 34.16], [1.1, 4.85, 33.49], [-3.51, 2.96, 33.06], [3.5, 7.38, 31.89], [-0.37, 5.34, 31.65], [-1.58, 3.14, 31.28], [-3.45, 9.63, 56.69], [-4.46, 7.85, 55.6], [-0.51, 11.93, 55.87], [-1.89, 10.18, 54.97], [2.33, 2.06, 54.32], [3.68, 6.18, 53.63], [5.57, 4.47, 52.93], [-4.82, 8.73, 52.28], [-0.44, 0.56, 51.39], [6.81, 4.89, 50.92], [2.3, 3.01, 50.22], [3.9, 7.28, 49.54], [5.37, 5.46, 49.07], [3.87, 3.51, 48.19], [-3.18, 7.75, 47.54], [6.76, 5.85, 46.9], [2.46, 3.89, 46.02], [-1.91, 8.23, 45.55], [5.21, 6.34, 44.85], [3.9, 4.45, 44.17], [-3.35, 8.79, 43.7], [6.78, 6.84, 42.82], [-0.28, 11.09, 42.17], [-1.96, 9.18, 41.52], [5.37, 7.23, 40.65], [3.9, 5.4, 40.18], [-3.51, 9.68, 39.48], [-4.82, 7.79, 38.8], [8.28, 5.96, 38.33], [-1.94, 10.17, 37.44], [2.63, 2.09, 36.8], [3.9, 6.3, 36.16], [5.42, 4.37, 35.23], [-4.8, 8.69, 34.83], [-0.6, 0.69, 33.81], [6.72, 4.96, 33.28], [2.41, 2.9, 33.03], [0.7, 1.25, 31.52], [4.99, 5.14, 31.56], [-4.31, 8.76, 31.07], [2.37, 9.63, 56.69], [1.36, 7.85, 55.6], [-3.41, 5.76, 55.87], [-4.8, 4.02, 54.97], [-0.57, 8.23, 54.32], [-7.94, 6.18, 53.63], [-6.05, 4.47, 52.93], [0.99, 8.73, 52.28], [-3.35, 6.73, 51.39], [-4.82, 4.89, 50.92], [-0.6, 9.17, 50.22], [0.99, 1.12, 49.54], [-6.26, 5.46, 49.07], [0.97, 9.67, 48.19], [2.63, 7.75, 47.54], [-4.86, 5.85, 46.9], [-0.44, 10.06, 46.02], [3.9, 8.23, 45.55], [-6.42, 6.34, 44.85], [0.99, 10.62, 44.17], [2.46, 8.79, 43.7], [-4.85, 6.84, 42.82], [-3.18, 4.92, 42.17], [3.86, 9.18, 41.52], [-6.26, 7.23, 40.65], [1.0, 11.56, 40.18], [2.3, 9.68, 39.48], [0.99, 7.79, 38.8], [-3.35, 5.96, 38.33], [-4.85, 4.01, 37.44], [-0.28, 8.25, 36.8], [-7.9, 6.43, 36.04], [2.41, 10.61, 35.31], [0.96, 8.76, 34.79], [-3.44, 6.8, 34.24], [-4.78, 4.94, 33.51], [-0.39, 9.34, 32.85], [-2.08, 7.42, 32.14], [-5.8, 5.49, 31.41], [1.65, 9.41, 31.17]], "largest_force_eV_per_A": 0.026}, "run_times": ["structure search with the learned potential PET-MAD and D3 (208 atoms): 344 s on 16 vCPUs (Intel Xeon).", "r²SCAN+rVV10 potentials and edges of a bulk crystal in our DFT code, 2 runs (2 to 8 atoms): 7 to 8 s each on 16 vCPUs (AMD EPYC, Intel Xeon).", "HSE06 band edges of a bulk crystal in our DFT code, 2 runs (2 to 8 atoms): 15 s each on 16 vCPUs (AMD EPYC).", "r²SCAN+rVV10 relaxation of a slab in our DFT code, 5 runs (88 to 208 atoms): 35 to 889 s each on 16 vCPUs (AMD EPYC, Intel Xeon).", "r²SCAN+rVV10 single point of a slab in our DFT code, 5 runs (88 to 208 atoms): 33 to 642 s each on 16 vCPUs (AMD EPYC, Intel Xeon)."]}